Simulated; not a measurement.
{"formula": "Ca2Ag3TaO6", "space_group": "C2/m", "property": "elastic stiffness", "method": {"name": "r²SCAN, from the stresses under strains of about 1% with the atoms relaxed, at 0 K", "program": "dft", "known_error": "In our tests of r²SCAN on semiconductors and insulators without moments, the bulk modulus was typically 6% from the measured one (167 crystals), and the shear modulus 4%, mostly too high (57)."}, "notes": ["The constants are the independent ones, in Voigt's notation, with x along a and y in the plane of a and b.", "The first three moduli are a polycrystal's, as Hill's means of Reuss's and Voigt's bounds, and they give the sound speeds and the Debye temperature. The hydrostatic bulk modulus is a single crystal's, in the limit of zero pressure. The minimum conductivity is Cahill's estimate of what vibrations alone would carry in the same solid fully disordered, at high temperature, and isn't the crystal's.", "An elastically stable crystal can still have unstable vibrations.", "The values leave out spin–orbit coupling.", "The remaining notes are on the crystal's structure and ground state.", "r²SCAN puts Cu's and Ag's filled d levels too high, so such a compound's gap is typically 0.8 to 1.5 eV too narrow, and can close."], "caution": "Some of these results are doubtful; see the notes after them.", "structure": {"cell": {"a": 5.827, "b": 10.102, "c": 6.546, "beta": 107.6}, "sites": [["Ag", "2a", 0, 0, 0], ["Ag", "4g", 0, 0.3477, 0], ["Ca", "4h", 0, 0.1667, 0.5], ["Ta", "2d", 0, 0.5, 0.5], ["O", "4i", 0.1522, 0, 0.3289], ["O", "8j", 0.0871, 0.3547, 0.3299]], "relaxed_in": "r²SCAN", "starting_structure": "a guess, made by putting other elements into another crystal's structure, and relaxing or resizing it with learned potentials"}, "values": {"bulk_modulus_GPa": 103, "shear_modulus_GPa": 31.5, "young_modulus_GPa": 85.9, "poisson_ratio": 0.36, "elastically_stable": true, "elastic_constants_GPa": {"C11": 158, "C12": 56.6, "C13": 66.1, "C22": 148, "C23": 56.2, "C33": 314, "C44": 9.1, "C55": 11.9, "C66": 46.6, "C15": 1.3, "C25": -1.1, "C35": -2.1, "C46": -1.9}, "density_g_per_cm3": 6.16, "hydrostatic_bulk_modulus_GPa": 98.2, "bulk_modulus_bounds_GPa": [98.2, 109], "shear_modulus_bounds_GPa": [20.1, 43.0], "universal_anisotropy_index": 5.8, "bulk_over_shear_modulus": 3.28, "young_moduli_along_x_y_z_GPa": [130, 124, 278], "linear_compressibilities_along_x_y_z_per_TPa": [4.02, 4.66, 1.5], "longitudinal_sound_speed_km_per_s": 4.86, "transverse_sound_speed_km_per_s": 2.26, "mean_sound_speed_km_per_s": 2.55, "debye_temperature_K": 306, "minimum_lattice_thermal_conductivity_W_per_m_K": 0.85}, "ground_state": {"method": "r²SCAN", "program": "dft", "energy_above_hull_meV_per_atom": 0, "magnetic_order": "none"}, "notes_on_the_results": {"notes": ["The crystal is so anisotropic that its polycrystal's shear modulus, and what follows from that, is only a rough guide."]}, "run_times": {"this_property": ["r²SCAN relaxation in a fixed cell for the elastic constants, 9 runs (12 atoms, 100 k-points): from 9 s (4 steps) to 17 s (5 steps) on 16 vCPUs (AMD EPYC), summing to 2.0 min."]}}